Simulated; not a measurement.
{"series": "Adsorption of single atoms on θ-TaN(0001), with a full layer of NH in the places of the next N, beyond DFT", "what_changes": "the element", "about": "These values are gathered from the members' own records, and the series may have further members that aren't given here. A pair of members is compared in the methods that have both. The methods disagree on it if two put it in opposite orders, each by more than any stated margin, and it's otherwise too close to tell if one is within that margin. Signs are counted likewise. A percentage is null where the mean size is within the margin. Agreement between methods doesn't show that they're right.", "quantities": [{"quantity": "adsorption energy, in eV", "methods_and_checks": ["Plane-wave PAW DFT, with one adsorbate in a periodic slab's cell. A learned potential proposed the poses, r²SCAN+rVV10 relaxed the best, and the other functionals took its lowest structure, which they relaxed again on metals and left as it was elsewhere, so another form may be lower in them. Each value is for the lowest structure found in which the adsorbate stays whole, counted from the clean slab and the free adsorbate, and is negative for binding. A member that reacted in every start, or in effect in its lowest structure, is missing. Reactions weren't searched for and no barrier was calculated, so a member with no remark on a lower product may be only metastable too. Members can also differ in their cell, as each one's coverage shows, and unlike surfaces in their slab's thickness and in how fully they're ended. The methods beyond DFT are single points on r²SCAN+rVV10's structures. The RPA takes the whole slab and PBEsol's orbitals, and rSE adds renormalised single excitations. A CCSD(T)-corrected value is RPA+rSE's on the slab, or failing that r²SCAN+rVV10's, plus CCSD(T)'s difference from it on a capped cluster."], "members": [{"member": "H", "note": "1.1 per nm²; H bonded to the surface's Ta at 1.76 Å, reaching below the outermost atoms; in r²SCAN+rVV10 its class is unchecked against measurements; in RPA its class is unchecked against measurements", "RPA": -2.32, "r²SCAN+rVV10": -2.46, "rev-vdW-DF2": -2.4, "vdW-DF2": -2.36, "RPBE": -2.11}, {"member": "N", "note": "1.1 per nm²; N bonded to the surface's Ta at 2.09 Å, with 2 Ta–N bonds of the slab opened; in r²SCAN+rVV10 its class is unchecked against measurements; in RPA its class is unchecked against measurements", "RPA": -3.14, "r²SCAN+rVV10": -3.42, "rev-vdW-DF2": -3.83, "vdW-DF2": -3.43, "RPBE": -3.38}, {"member": "O", "note": "1.1 per nm²; O bonded to the surface's Ta at 1.73 Å, with 3 Ta–N bonds of the slab opened; in r²SCAN+rVV10 its class is unchecked against measurements; its own record has a doubt; in RPA its class is unchecked against measurements", "RPA": -4.34, "r²SCAN+rVV10": -5.41, "rev-vdW-DF2": -5.2, "vdW-DF2": -6.14, "RPBE": -5.21}, {"member": "F", "note": "1.1 per nm²; F bonded to the surface's Ta at 1.92 Å, with 3 Ta–N bonds of the slab opened; the search also met a lower product of a reaction, at -3.56 eV in r²SCAN+rVV10; in r²SCAN+rVV10 its class is unchecked against measurements; its own record has a doubt; in RPA its class is unchecked against measurements; a value beyond DFT has a doubt", "RPA": -2.59, "r²SCAN+rVV10": -3.5, "rev-vdW-DF2": -3.62, "vdW-DF2": -4.02, "RPBE": -3.38}], "agreement": {"margin": 0.05, "all methods": {"on_each_member's_sign": {"agree": 4, "disagree": 0}, "on_each_pair's_order": {"agree": 5, "disagree": 1}}, "r²SCAN+rVV10 against RPA": {"on_each_member's_sign": {"agree": 4, "disagree": 0}, "on_each_pair's_order": {"agree": 5, "disagree": 1}, "mean_difference": -0.6, "mean_absolute_difference_as_percent_of_the_mean_size": 19.4, "mean_absolute_difference_in_changes_between_members_as_percent_of_their_mean_size": 51.7}, "rev-vdW-DF2 against RPA": {"on_each_member's_sign": {"agree": 4, "disagree": 0}, "on_each_pair's_order": {"agree": 6, "disagree": 0}, "mean_difference": -0.665, "mean_absolute_difference_as_percent_of_the_mean_size": 21.5, "mean_absolute_difference_in_changes_between_members_as_percent_of_their_mean_size": 45.7}, "vdW-DF2 against RPA": {"on_each_member's_sign": {"agree": 4, "disagree": 0}, "on_each_pair's_order": {"agree": 5, "disagree": 1}, "mean_difference": -0.89, "mean_absolute_difference_as_percent_of_the_mean_size": 28.7, "mean_absolute_difference_in_changes_between_members_as_percent_of_their_mean_size": 97.1}, "RPBE against RPA": {"on_each_member's_sign": {"agree": 4, "disagree": 0}, "on_each_pair's_order": {"agree": 5, "disagree": 0, "too_close_to_tell": 1}, "mean_difference": -0.422, "mean_absolute_difference_as_percent_of_the_mean_size": 17.0, "mean_absolute_difference_in_changes_between_members_as_percent_of_their_mean_size": 57.3}}}]}